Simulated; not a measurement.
{"material": "I4/mmm SrGa₄(112) on R3m RbIO₃(11-20)", "family": "metals on semiconductors and insulators", "design": {"substrate": "RbIO3", "film": "SrGa4", "fit": 1}, "method": "One abrupt interface between two stoichiometric slabs in vacuum, at 0 K, with the film strained to the substrate. Indices are on the axes of each space group's standard setting. Each crystal was relaxed beforehand in r²SCAN+rVV10 in VASP. The learned potential PET-MAD ranked its faces and endings, and with D3 chose the arrangement, and but for magnetic metals and some other magnets set the film's thinning and inner displacements and each slab's far face, which DFT holds as they are. r²SCAN+rVV10 in our DFT code (PAW, 480 eV, dipole correction) relaxed up to 6 Å on each side of the interface, and the same atoms of each slab alone, for up to three pairs of endings. The values are those of the pair with the highest work of separation less the cost of its two cuts, which is the potential's less what the bare slabs gain in DFT. Band edges are those of the unstrained bulk crystals in HSE06, plus any spin–orbit shift from r²SCAN in VASP, lined up by the atoms' potentials in each slab's middle, and followed to the interface along any field there.", "check_against_measurements": {"summary": "The barriers were compared with published measurements on 249 pairs, whatever face was measured and with a pair's two barriers related by its measured gap, and were 0.45 eV off for electrons and 0.53 for holes (root mean square), with the largest misses on wide gaps. Their differences between two substrates under one metal beat predicting none, though for electrons only narrowly without the gaps of over 5 eV, but those between two metals on one substrate didn't: they were 0.44 eV off against 0.38, though 70% of those measured at 0.2 eV or more had the right sign. The works were compared with those of 62 pairs, mostly from liquid drops on ceramics or glass and then raised by 28% (the median by which the solid metals' calculated surface energies exceed their liquids' measured surface tensions), and were 0.76 J/m² too high on average, most of all on nitrides, SiC and diamond, and their differences were worse than predicting none (1.04 against 0.54 J/m²). The dipole is unchecked. Where two metals' barriers were calculated to differ by 0.65 eV or more, the measured difference was typically a third of that, so a ranking of metals is the calculation's, and may not hold in real contacts. The 25 electron barriers that were calculated at 0.6 eV or less, with 1.5 eV or more for holes, were 0.5 eV too low on average. About a fifth of the library was added after this comparison: most of its magnets, ordered alloys and semimetals, every crystal of over 24 atoms, and those with Pr, Nd or a noble gas. Eleven electron barriers with those metals, seven of them Cr's, were then 0.77 eV off, or 0.43 without Cr on BN, which was 2.2 eV too low. Three more were stopped unfinished.", "properties": {"electron barrier": {"bar": "missed, with an error in a change of substrate of 0.63 eV, against a bar of 0.40 and 1.31 for predicting no change", "least_change_taken_as_resolved": "0.65 eV"}, "hole barrier": {"bar": "missed, with an error in a change of substrate of 0.80 eV, against a bar of 0.40 and 1.71 for predicting no change", "least_change_taken_as_resolved": "0.8 eV"}}, "failed": {"a barrier's change between two metals on one substrate": "an error of 0.44 eV, against a bar of 0.40 and 0.38 for predicting no change", "work of separation": "an error in a change of 1.04 J/m², against a bar of 0.45 and 0.54 for predicting no change"}}, "known_limit": "Against measurements of liquid metals on crystals with a gap, this method's works of separation did worse than predicting no change. They are those of ideal, clean faces, and can be many times the measured ones, above all on diamond, SiC and nitrides.", "warnings": ["Nothing tests how far the two crystals would react in time, or whether this interface could be grown. Other faces, endings or oxygen contents can give very different values."], "caution": "Some of these results are doubtful; see the notes after them.", "substrate": {"formula": "RbIO3", "space_group": "R3m", "lattice_lengths_A": [6.315, 6.315, 7.751], "face": "(11-20)", "cells_in_the_ending": 1, "outer_planes_before_relaxing": "O, RbIO at 1.4 Å, O at 2.8 Å", "on_the_relaxed_bare_face": "each element's outermost atom lies at a depth of 0.0 Å for O, 1.0 Å for I and 1.2 Å for Rb", "hse06_gap_eV": 3.59, "r2scan_rvv10_gap_without_spin_orbit_coupling_eV": 3.05, "spin_orbit_coupling_included": true, "bare_ionisation_energy_eV": 6.67, "bare_electron_affinity_eV": 3.09}, "film": {"formula": "SrGa4", "space_group": "I4/mmm", "lattice_lengths_A": [4.405, 4.405, 10.643], "face": "(112)", "cells_in_the_ending": 1, "outer_planes_before_relaxing": "Ga, SrGa₂ at 0.6 Å, Ga at 1.3 Å, Ga at 2.7 Å", "on_the_relaxed_bare_face": "each element's outermost atom lies at a depth of 0.0 Å for Ga and 0.4 Å for Sr", "note": "The lattice lengths are the unstrained crystal's, and the bare levels the strained film's.", "bare_work_function_eV": 3.87}, "fit": "3 cells of SrGa₄(112) on 4 of RbIO₃(11-20), with [3-1-1] along [1-10-1], in 113.0 Å² and 195 atoms; the film is strained by +2.0% and −3.8% in the plane and +0.6% along its normal", "values": {"electron_barrier_eV": 0.62, "hole_barrier_eV": 2.97, "work_of_separation_J_per_m2": 0.54, "shortest_distance_across_A": 1.99, "interface_dipole_eV": 0.17}, "standard_errors": {}, "definitions": {"electron_barrier_eV": "The substrate's conduction edge less the Fermi level.", "hole_barrier_eV": "The Fermi level less the substrate's valence edge.", "work_of_separation_J_per_m2": "The energy to part the interface into two relaxed slabs, with the film still strained.", "shortest_distance_across_A": "The shortest distance between an atom of the substrate and one of the film.", "interface_dipole_eV": "How far joining raises the film's levels against the substrate's, from where a common vacuum level puts them."}, "search": ["the learned potential PET-MAD, with D3's dispersion, relaxed 32 placings, and has a work of separation of 0.71 J/m² for this one", "RbIO₃ ends, before relaxing and in one cell of its face, in O, RbIO at 1.4 Å, O at 2.8 Å", "SrGa₄ ends, before relaxing and in one cell of its face, in Ga, SrGa₂ at 0.6 Å, Ga at 1.3 Å, Ga at 2.7 Å"], "other_endings": [], "bonding": "shortest distance across 1.99 Å (Ga–O, the film's atom first); contacts within 1.17 times their covalent radii and 0.7 Å of both atoms' shortest: Ga–O 1.8 per nm² at 1.99–2.17 Å, Sr–O 2.7 per nm² at 2.44–2.56 Å, Ga–I 0.9 per nm² at 2.90 Å, Ga–Rb 2.7 per nm² at 3.79–3.96 Å", "structure": {"cell_A": [[-8.937, 0.0, 0.0], [4.442, -12.648, 0.0], [0.0, 0.0, 44.8]], "symbols": "O Rb I O O O Rb I O O O Rb I O O O Rb I O O O Rb I O O O Rb I O O O Rb I O O O Rb I O O O Rb I O O O Rb I O O O Rb I O O O Rb I O O O Rb I O O O Rb I O O O Rb I O O O Rb I O O O Rb I O O O Rb I O O O Rb I O O O Rb I O O O Rb I O O O Rb I O O O Rb I O O O Rb I O O Ga Sr Ga Ga Ga Ga Sr Ga Ga Ga Ga Sr Ga Ga Ga Ga Sr Ga Ga Ga Ga Sr Ga Ga Ga Ga Sr Ga Ga Ga Ga Sr Ga Ga Ga Ga Sr Ga Ga Ga Ga Sr Ga Ga Ga Ga Sr Ga Ga Ga Ga Sr Ga Ga Ga Ga Sr Ga Ga Ga Ga Sr Ga Ga Ga Ga Sr Ga Ga Ga Ga Sr Ga Ga Ga", "substrate_atoms": 120, "positions_from_the_learned_potential_A": [[-2.21, -4.58, 6.54], [-4.45, -3.1, 7.75], [-2.15, -6.05, 7.6], [-0.34, -0.09, 7.66], [-2.39, -5.24, 9.22], [-2.32, -1.97, 9.39], [-4.51, -6.39, 10.83], [-2.18, -3.11, 10.82], [-0.36, -3.33, 10.82], [-2.33, -1.91, 12.2], [-2.34, -5.08, 12.6], [-4.47, -3.16, 13.98], [-2.19, -6.25, 13.98], [-0.38, -0.13, 13.98], [-2.34, -5.08, 15.36], [-2.33, -1.91, 15.76], [-4.48, -6.32, 17.14], [-2.18, -3.08, 17.14], [-0.38, -3.29, 17.14], [-2.33, -1.91, 18.52], [-2.34, -5.08, 18.92], [-4.52, -3.23, 20.2], [-2.23, -6.29, 20.28], [-0.33, -0.23, 20.21], [-2.37, -5.19, 21.76], [-1.74, -2.3, 22.28], [-4.62, -6.36, 23.31], [-2.34, -3.28, 23.69], [-0.8, -4.01, 24.46], [-2.49, -1.76, 24.81], [2.25, -10.91, 6.54], [0.01, -9.42, 7.75], [2.3, -12.38, 7.6], [-4.82, -6.41, 7.66], [2.07, -11.56, 9.22], [2.14, -8.3, 9.39], [-4.5, -0.06, 10.83], [2.27, -9.43, 10.82], [-4.84, -9.66, 10.82], [2.12, -8.24, 12.2], [2.12, -11.4, 12.6], [-0.02, -9.48, 13.98], [2.26, -12.57, 13.98], [-4.86, -6.46, 13.98], [2.12, -11.4, 15.36], [2.12, -8.24, 15.76], [-0.03, -12.65, 17.14], [2.27, -9.41, 17.14], [-4.86, -9.62, 17.14], [2.12, -8.24, 18.52], [2.12, -11.4, 18.92], [-0.05, -9.54, 20.17], [2.3, -12.64, 20.25], [-4.85, -6.47, 20.33], [2.23, -11.52, 21.72], [2.32, -8.48, 21.95], [0.06, -12.61, 23.18], [2.23, -9.56, 23.43], [-4.91, -9.83, 23.88], [2.08, -8.2, 24.68], [-6.67, -4.58, 6.54], [0.02, -3.1, 7.75], [-6.62, -6.05, 7.6], [-4.81, -0.09, 7.66], [-6.85, -5.24, 9.22], [-6.79, -1.97, 9.39], [-0.04, -6.39, 10.83], [-6.65, -3.11, 10.82], [-4.83, -3.33, 10.82], [-6.8, -1.91, 12.2], [-6.81, -5.08, 12.6], [-0.01, -3.16, 13.98], [-6.66, -6.25, 13.98], [-4.84, -0.13, 13.98], [-6.81, -5.08, 15.36], [-6.8, -1.91, 15.76], [-0.01, -6.32, 17.14], [-6.65, -3.08, 17.14], [-4.85, -3.29, 17.14], [-6.8, -1.91, 18.52], [-6.81, -5.08, 18.92], [0.01, -3.26, 20.17], [-6.68, -6.28, 20.28], [-4.83, -0.13, 20.37], [-6.86, -5.16, 21.74], [-7.0, -1.91, 21.96], [0.05, -6.52, 23.26], [-6.65, -2.85, 23.54], [-4.86, -3.14, 23.19], [-6.49, -1.27, 24.53], [-2.22, -10.91, 6.54], [-4.46, -9.42, 7.75], [-2.17, -12.38, 7.6], [-0.36, -6.41, 7.66], [-2.4, -11.56, 9.22], [-2.33, -8.3, 9.39], [-0.03, -0.06, 10.83], [-2.2, -9.43, 10.82], [-0.38, -9.66, 10.82], [-2.35, -8.24, 12.2], [-2.35, -11.4, 12.6], [-4.49, -9.48, 13.98], [-2.2, -12.57, 13.98], [-0.39, -6.46, 13.98], [-2.35, -11.4, 15.36], [-2.35, -8.24, 15.76], [-4.49, -12.65, 17.14], [-2.2, -9.41, 17.14], [-0.4, -9.62, 17.14], [-2.35, -8.24, 18.52], [-2.35, -11.4, 18.92], [-4.53, -9.57, 20.12], [-2.22, -12.59, 20.31], [-0.41, -6.55, 20.34], [-2.4, -11.43, 21.76], [-2.65, -8.45, 21.95], [-0.05, -0.1, 23.36], [-2.27, -9.46, 23.42], [-0.44, -9.57, 23.28], [-2.37, -7.92, 24.56], [0.13, -1.82, 38.26], [-5.62, -0.58, 37.89], [-4.36, -12.02, 37.84], [-2.39, -1.79, 37.88], [1.92, -11.94, 37.48], [-2.95, -3.06, 35.63], [0.08, -1.72, 35.02], [-3.22, -0.58, 35.17], [3.38, -11.29, 35.22], [-1.36, -4.64, 34.52], [2.6, -12.53, 33.03], [-3.34, -2.77, 32.4], [2.21, -10.11, 32.36], [0.02, -12.29, 32.44], [-0.35, -1.43, 31.77], [-5.32, -0.89, 30.25], [2.17, -12.26, 29.78], [-1.11, -2.69, 29.61], [-7.93, -0.74, 29.63], [-3.7, -2.48, 29.18], [0.32, -2.09, 27.39], [-0.95, -4.91, 26.8], [-4.32, -12.22, 27.01], [-2.28, -1.88, 26.88], [2.12, -12.05, 26.58], [0.12, -10.25, 38.26], [-5.63, -9.01, 37.89], [0.11, -7.8, 37.84], [-2.41, -10.22, 37.88], [-2.54, -7.72, 37.48], [-2.97, -11.49, 35.63], [0.06, -10.15, 35.02], [-3.23, -9.02, 35.17], [-1.08, -7.08, 35.22], [-5.82, -0.43, 34.52], [-1.86, -8.32, 33.03], [-3.35, -11.2, 32.4], [-2.25, -5.89, 32.36], [-4.44, -8.07, 32.44], [-0.37, -9.86, 31.77], [-5.35, -9.33, 30.25], [-2.3, -8.05, 29.73], [-1.14, -11.12, 29.53], [0.99, -9.19, 29.61], [-3.76, -10.91, 29.19], [0.31, -10.47, 27.29], [-5.61, -0.85, 26.74], [0.27, -7.97, 27.07], [-2.35, -10.48, 27.01], [-2.23, -8.02, 26.51], [-4.34, -6.04, 38.26], [-1.16, -4.79, 37.89], [-4.35, -3.59, 37.84], [2.07, -6.01, 37.88], [-7.0, -3.5, 37.48], [1.51, -7.27, 35.63], [-4.4, -5.93, 35.02], [1.24, -4.8, 35.17], [-5.54, -2.86, 35.22], [3.1, -8.86, 34.52], [-6.32, -4.1, 33.03], [1.12, -6.98, 32.4], [-6.71, -1.68, 32.36], [0.04, -3.85, 32.44], [-4.83, -5.64, 31.77], [-0.87, -5.12, 30.29], [-6.74, -3.81, 29.74], [-5.58, -6.91, 29.58], [-3.46, -4.98, 29.59], [0.75, -6.69, 29.26], [-4.1, -6.3, 27.32], [-5.42, -9.16, 26.5], [-4.2, -3.8, 27.02], [2.17, -6.23, 27.11], [-6.71, -3.86, 26.46]], "relaxed_positions_A": [[-2.21, -4.58, 6.54], [-4.45, -3.1, 7.75], [-2.15, -6.05, 7.6], [-0.34, -0.09, 7.66], [-2.39, -5.24, 9.22], [-2.32, -1.97, 9.39], [-4.51, -6.39, 10.83], [-2.18, -3.11, 10.82], [-0.36, -3.33, 10.82], [-2.33, -1.91, 12.2], [-2.34, -5.08, 12.6], [-4.47, -3.16, 13.98], [-2.19, -6.25, 13.98], [-0.38, -0.13, 13.98], [-2.34, -5.08, 15.36], [-2.33, -1.91, 15.76], [-4.48, -6.32, 17.14], [-2.18, -3.08, 17.14], [-0.38, -3.29, 17.14], [-2.33, -1.91, 18.52], [-2.34, -5.08, 18.92], [-4.56, -3.19, 20.33], [-2.22, -6.27, 20.29], [-0.37, -0.19, 20.24], [-2.38, -5.18, 21.74], [-1.73, -2.34, 22.14], [-4.64, -6.26, 23.37], [-2.34, -3.22, 23.6], [-0.85, -3.98, 24.37], [-2.46, -1.68, 24.59], [2.25, -10.91, 6.54], [0.01, -9.42, 7.75], [2.3, -12.38, 7.6], [-4.82, -6.41, 7.66], [2.07, -11.56, 9.22], [2.14, -8.3, 9.39], [-4.5, -0.06, 10.83], [2.27, -9.43, 10.82], [-4.84, -9.66, 10.82], [2.12, -8.24, 12.2], [2.12, -11.4, 12.6], [-0.02, -9.48, 13.98], [2.26, -12.57, 13.98], [-4.86, -6.46, 13.98], [2.12, -11.4, 15.36], [2.12, -8.24, 15.76], [-0.03, -12.65, 17.14], [2.27, -9.41, 17.14], [-4.86, -9.62, 17.14], [2.12, -8.24, 18.52], [2.12, -11.4, 18.92], [-0.05, -9.53, 20.25], [2.28, -12.62, 20.25], [-4.86, -6.47, 20.3], [2.14, -11.5, 21.68], [2.17, -8.4, 22.0], [0.02, -12.54, 23.19], [2.39, -9.55, 23.41], [-4.77, -9.9, 23.22], [2.54, -8.26, 24.69], [-6.67, -4.58, 6.54], [0.02, -3.1, 7.75], [-6.62, -6.05, 7.6], [-4.81, -0.09, 7.66], [-6.85, -5.24, 9.22], [-6.79, -1.97, 9.39], [-0.04, -6.39, 10.83], [-6.65, -3.11, 10.82], [-4.83, -3.33, 10.82], [-6.8, -1.91, 12.2], [-6.81, -5.08, 12.6], [-0.01, -3.16, 13.98], [-6.66, -6.25, 13.98], [-4.84, -0.13, 13.98], [-6.81, -5.08, 15.36], [-6.8, -1.91, 15.76], [-0.01, -6.32, 17.14], [-6.65, -3.08, 17.14], [-4.85, -3.29, 17.14], [-6.8, -1.91, 18.52], [-6.81, -5.08, 18.92], [0.12, -3.21, 20.26], [-6.68, -6.27, 20.29], [-4.81, -0.12, 20.26], [-6.85, -5.14, 21.7], [-6.72, -1.74, 21.99], [0.11, -6.52, 23.32], [-6.67, -2.74, 23.67], [-4.94, -3.28, 23.33], [-6.5, -1.1, 24.56], [-2.22, -10.91, 6.54], [-4.46, -9.42, 7.75], [-2.17, -12.38, 7.6], [-0.36, -6.41, 7.66], [-2.4, -11.56, 9.22], [-2.33, -8.3, 9.39], [-0.03, -0.06, 10.83], [-2.2, -9.43, 10.82], [-0.38, -9.66, 10.82], [-2.35, -8.24, 12.2], [-2.35, -11.4, 12.6], [-4.49, -9.48, 13.98], [-2.2, -12.57, 13.98], [-0.39, -6.46, 13.98], [-2.35, -11.4, 15.36], [-2.35, -8.24, 15.76], [-4.49, -12.65, 17.14], [-2.2, -9.41, 17.14], [-0.4, -9.62, 17.14], [-2.35, -8.24, 18.52], [-2.35, -11.4, 18.92], [-4.48, -9.55, 20.23], [-2.18, -12.58, 20.33], [-0.41, -6.5, 20.31], [-2.3, -11.37, 21.7], [-2.42, -8.4, 21.95], [-0.03, -0.09, 23.33], [-2.21, -9.36, 23.46], [-0.41, -9.52, 23.45], [-2.42, -7.83, 24.53], [0.1, -1.65, 38.3], [-5.65, -0.41, 37.93], [-4.4, -11.85, 37.88], [-2.43, -1.62, 37.92], [1.89, -11.77, 37.52], [-2.99, -2.89, 35.67], [0.04, -1.55, 35.06], [-3.25, -0.42, 35.21], [3.34, -11.13, 35.26], [-1.4, -4.48, 34.56], [2.56, -12.37, 33.07], [-3.37, -2.6, 32.44], [2.17, -9.94, 32.4], [-0.02, -12.12, 32.48], [-0.39, -1.26, 31.81], [-5.36, -0.72, 30.29], [2.12, -12.06, 29.77], [-1.15, -2.49, 29.56], [-7.98, -0.59, 29.64], [-3.72, -2.29, 29.18], [0.28, -1.9, 27.34], [-1.01, -4.74, 26.81], [-4.41, -12.02, 27.05], [-2.34, -1.72, 26.76], [2.04, -11.88, 26.4], [0.08, -10.08, 38.3], [-5.67, -8.84, 37.93], [0.08, -7.64, 37.88], [-2.45, -10.05, 37.92], [-2.57, -7.55, 37.52], [-3.01, -11.32, 35.67], [0.02, -9.98, 35.06], [-3.27, -8.85, 35.21], [-1.12, -6.91, 35.26], [-5.86, -0.26, 34.56], [-1.9, -8.15, 33.07], [-3.39, -11.03, 32.44], [-2.29, -5.73, 32.4], [-4.48, -7.9, 32.48], [-0.41, -9.69, 31.81], [-5.39, -9.14, 30.3], [-2.33, -7.85, 29.76], [-1.18, -10.95, 29.55], [0.94, -8.99, 29.64], [-3.78, -10.74, 29.23], [0.27, -10.31, 27.33], [-5.63, -0.63, 26.8], [0.18, -7.79, 27.05], [-2.42, -10.3, 27.02], [-2.36, -7.84, 26.52], [-4.38, -5.87, 38.3], [-1.19, -4.62, 37.93], [-4.38, -3.42, 37.88], [2.03, -5.84, 37.92], [-7.03, -3.34, 37.52], [1.47, -7.11, 35.67], [-4.44, -5.77, 35.06], [1.21, -4.63, 35.21], [-5.58, -2.7, 35.26], [3.06, -8.69, 34.56], [-6.36, -3.94, 33.07], [1.09, -6.81, 32.44], [-6.74, -1.51, 32.4], [-0.0, -3.69, 32.48], [-4.86, -5.48, 31.81], [-0.92, -4.91, 30.3], [-6.77, -3.63, 29.73], [-5.62, -6.72, 29.57], [-3.5, -4.78, 29.58], [0.71, -6.5, 29.25], [-4.19, -6.09, 27.3], [-5.62, -9.0, 26.9], [-4.23, -3.58, 27.0], [2.08, -6.02, 27.04], [-6.77, -3.62, 26.43]], "largest_force_eV_per_A": 0.068}, "notes_on_the_results": {"warnings": ["The joined cell has rearranged, moving an atom of O in RbIO₃ by 1.2 Å, and another search could end elsewhere."]}, "run_times": ["structure search with the learned potential PET-MAD and D3 (195 atoms): 280 s on 16 vCPUs (Intel Xeon).", "r²SCAN+rVV10 potentials and edges of a bulk crystal in our DFT code (5 atoms): 5 s on 16 vCPUs (AMD EPYC).", "HSE06 band edges of a bulk crystal in our DFT code (5 atoms): 7 s on 16 vCPUs (AMD EPYC).", "r²SCAN+rVV10 relaxation of a slab in our DFT code, 3 runs (75 to 195 atoms): 57 to 1,389 s each on 16 vCPUs (AMD EPYC, Intel Xeon).", "r²SCAN+rVV10 single point of a slab in our DFT code (195 atoms): 433 s on 60 vCPUs (Intel Xeon).", "r²SCAN+rVV10 single point of a slab in our DFT code, 2 runs (75 to 120 atoms): 99 to 219 s each on 16 vCPUs (AMD EPYC)."]}